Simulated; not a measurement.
{"title": "Ordered monolayers of R–COOH (R = pentafluorophenyl) on bare W(110)", "method": "Plane-wave PAW DFT in VASP 6.6.1, at 0 K with no vibrations. rev-vdW-DF2 relaxed the structures, and r²SCAN+rVV10, optB88-vdW and BEEF-vdW are single points on those. The three vdW-DFs use VASP's recommended PAW datasets at 500 eV, and r²SCAN+rVV10 harder ones at 600 eV. The single points have real-space projectors, a dipole correction and on a metal a finer mesh of k-points than the relaxations. Smearing is Gaussian, of 0.15 eV on a metal and otherwise 0.03, and energies are extrapolated to none. At each density, rigid molecules with extended chains were packed from random starts, the learned potential PET-MAD-S with D3 relaxed and varied the best of those, and DFT relaxed the lowest few. The free molecule is the lowest of up to four conformers, with its chain extended. A second search on the potential began from the lowest arrangements of the heads and their protons that it had found with ethyl tails. Further searches started with a ring lying flat on the face, and at each density also with an upright molecule beside it. That one had to stay bound to the face.", "known_errors": "This kind of calculation missed our marks against measured monolayers, each of which was compared at its measured density, or else at the one with the lowest energy per molecule. For 33 layers the change of work function was off by 0.5 to 0.6 eV (69 to 87%, by the functional), mostly too negative, which is about as poor as guessing one value. Only 8 of those were measured from a clean face, and there rev-vdW-DF2 was off by 0.4 eV (56%). The tilts of 22 were off by 23° (109%), mostly too large. The thicknesses of 13 were off by 18%, and the densities of 18 by 19%, both mostly too small. The energies are unchecked. A second, harder search of 55 random layers found a packing over 0.1 eV lower for 3 of them, by up to 0.3 eV (16%). It moved their changes of work function, which depend strongly on the packing, by about 0.14 eV (12%) on average, and by up to 1.6 eV. Finer k-points moved 16 layers' energies by at most 0.02 eV (0.3% on average). The layer is a perfect crystal with at most three molecules in its cell, on a flat face. So small a cell can space the heads unevenly, which overstates a layer's crowding. A real layer has disordered chains, domains and pinholes, and may rebuild the face, as thiolates do on Cu, Ag and Au by binding adatoms. The search started from the stated form of the head, with acidic protons free to move, so another form may be lower. No barrier to forming the layer, or to its falling apart, was calculated. The energies leave out the entropy that a gas loses on binding, and any solvent, so they don't by themselves say which density forms. ", "face": {"name": "bare W(110)", "made": "The slab was cut from the bulk crystal, with 4 atomic layers. The lowest 2 are held at the bulk's places. It keeps the lattice constants of r²SCAN+rVV10, and was relaxed again in each layer's own cell."}, "molecule": {"formula": "C₇HF₅O₂", "smiles": "OC(=O)c1c(F)c(F)c(F)c(F)c1F", "R": "pentafluorophenyl"}, "equation": "R–COOH → RCOO* + ½ H₂", "notation": "* marks what is on the face, and a negative energy is downhill from the clean face and the gas. A tilt is from the face's normal, and the thickness runs from the clean face's highest atom to each molecule's highest, both other than H, and is averaged over the cell's molecules. The change of work function is that of the vacuum level over the face, against that under the slab.", "layers": [{"molecules_per_nm²": 4.04, "area_per_molecule_Å²": 24.7, "molecules_in_the_cell": 2, "k_points": "6×7", "energy_of_the_equation_per_molecule_eV": {"rev-vdW-DF2": -2.65, "r²SCAN+rVV10": -2.88, "optB88-vdW": -2.92, "BEEF-vdW": -2.29}, "energy_per_area_in_rev-vdW-DF2_eV_per_nm²": -10.7, "change_of_work_function_eV": {"rev-vdW-DF2": -0.07, "r²SCAN+rVV10": -0.26, "optB88-vdW": 0.02, "BEEF-vdW": 0.08}, "work_function_of_the_clean_slab_eV": {"rev-vdW-DF2": 5.07, "r²SCAN+rVV10": 5.01, "optB88-vdW": 5.06, "BEEF-vdW": 5.05}, "tilt_of_each_tail_degrees": [5, 6], "thickness_Å": 8.4, "each_molecule's_bonds_to_the_face_Å": ["O–W 2.06, O–W 2.08", "O–W 2.05, O–W 2.08"], "packings_relaxed_with_the_potential": 234, "DFT's_other_packings_above_it_eV_per_molecule": [0.0, 0.16]}, {"molecules_per_nm²": 3.54, "area_per_molecule_Å²": 28.3, "molecules_in_the_cell": 2, "k_points": "4×8", "energy_of_the_equation_per_molecule_eV": {"rev-vdW-DF2": -2.64, "r²SCAN+rVV10": -2.86, "optB88-vdW": -2.87, "BEEF-vdW": -2.21}, "energy_per_area_in_rev-vdW-DF2_eV_per_nm²": -9.4, "change_of_work_function_eV": {"rev-vdW-DF2": -0.07, "r²SCAN+rVV10": -0.23, "optB88-vdW": 0.0, "BEEF-vdW": 0.07}, "work_function_of_the_clean_slab_eV": {"rev-vdW-DF2": 5.09, "r²SCAN+rVV10": 5.03, "optB88-vdW": 5.06, "BEEF-vdW": 5.07}, "tilt_of_each_tail_degrees": [4, 30], "thickness_Å": 7.7, "each_molecule's_bonds_to_the_face_Å": ["O–W 2.08, O–W 2.09", "O–W 2.12, O–W 2.18, O–W 2.19, O–W 2.20, C–W 2.23, C–W 2.83"], "packings_relaxed_with_the_potential": 239, "DFT's_other_packings_above_it_eV_per_molecule": [0.03, 0.06, 0.11, 0.13], "notes_on_the_results": {"doubts": ["A carboxylate has bent over, and binds through its carbon too, with two single C–O bonds. Its dipole is unlike the upright form's."]}}, {"molecules_per_nm²": 2.83, "area_per_molecule_Å²": 35.3, "molecules_in_the_cell": 2, "k_points": "5×5", "energy_of_the_equation_per_molecule_eV": {"rev-vdW-DF2": -3.31, "r²SCAN+rVV10": -3.68, "optB88-vdW": -3.29, "BEEF-vdW": -2.44}, "energy_per_area_in_rev-vdW-DF2_eV_per_nm²": -9.4, "change_of_work_function_eV": {"rev-vdW-DF2": 0.33, "r²SCAN+rVV10": 0.21, "optB88-vdW": 0.42, "BEEF-vdW": 0.5}, "work_function_of_the_clean_slab_eV": {"rev-vdW-DF2": 5.07, "r²SCAN+rVV10": 5.01, "optB88-vdW": 5.06, "BEEF-vdW": 5.06}, "tilt_of_each_tail_degrees": [96, 13], "thickness_Å": 5.8, "each_molecule's_bonds_to_the_face_Å": ["O–W 2.03, O–W 2.04, C–W 2.15, C–W 2.16, C–W 2.20, F–W 2.33, C–W 2.41, C–W 2.44, C–W 2.44, F–W 2.45, C–W 2.46, C–W 2.46, C–W 2.46, F–W 2.53, C–W 2.55, C–W 2.58, C–W 2.59, C–W 2.60, C–W 2.84", "O–W 2.04, O–W 2.09"], "packings_relaxed_with_the_potential": 194, "doubts": ["Some of these results are doubtful; see the notes after them."], "notes_on_the_results": {"doubts": ["A carboxylate has bent over, and binds through its carbon too. Its dipole is unlike the upright form's.", "A ring has leant over, and binds the metal through its own carbons, so its values are unlike an upright layer's, which in BEEF-vdW is often the lower."]}}], "between_the_densities": {"molecules_per_nm²_with_the_lowest_energy_per_molecule": {"rev-vdW-DF2": 2.83, "r²SCAN+rVV10": 2.83, "optB88-vdW": 2.83, "BEEF-vdW": 2.83}, "one_density_is_within_0.05_eV_of_the_lowest_in_every_method": true, "energy_of_each_added_molecule_eV": {"from 2.83 to 3.54 per nm²": {"rev-vdW-DF2": 0.0, "r²SCAN+rVV10": 0.5, "optB88-vdW": -1.2, "BEEF-vdW": -1.3}, "from 3.54 to 4.04 per nm²": {"rev-vdW-DF2": -2.7, "r²SCAN+rVV10": -3.1, "optB88-vdW": -3.3, "BEEF-vdW": -2.8}}, "note": "An added molecule's energy is a small difference between two layers, which magnifies their errors several times."}, "structure_of_one_layer": {"molecules_per_nm²": 4.04, "cell_Å": [[0.0, 7.744, 0.0], [-6.388, 2.581, 0.0], [0.0, 0.0, 30.0]], "atoms_Å": ["W -2.74 3.87 1.00 held", "W -1.83 5.16 3.24 held", "W -0.91 6.46 5.51", "W 0.00 0.03 7.79", "W -3.65 6.45 1.00 held", "W -2.74 7.74 3.24 held", "W -1.83 1.28 5.51", "W -0.88 2.58 7.60", "W -4.56 9.03 1.00 held", "W -3.65 2.58 3.24 held", "W -2.74 3.88 5.46", "W -1.86 5.16 7.60", "W -5.48 3.87 1.00 held", "W -4.56 5.16 3.24 held", "W -3.66 6.46 5.48", "W -2.74 7.72 7.79", "W 0.00 3.87 1.00 held", "W -5.48 7.74 3.24 held", "W -4.56 9.03 5.54", "W -3.62 2.62 7.75", "W -0.91 6.45 1.00 held", "W 0.00 0.00 3.24 held", "W -5.46 3.86 5.48", "W -4.56 5.16 7.62", "W -1.83 1.29 1.00 held", "W -0.91 2.58 3.24 held", "W -0.00 3.86 5.46", "W -5.51 7.70 7.75", "O -3.36 2.42 9.78", "C -3.05 1.36 10.44", "O -2.81 0.24 9.84", "C -2.94 1.47 11.90", "C -2.88 2.73 12.54", "F -2.83 3.88 11.84", "C -2.85 2.85 13.93", "F -2.80 4.07 14.50", "C -2.86 1.71 14.73", "F -2.83 1.82 16.07", "C -2.93 0.45 14.13", "F -2.97 -0.65 14.90", "C -2.97 0.34 12.74", "F -3.08 -0.90 12.23", "O -6.32 10.08 9.85", "C -6.08 8.96 10.44", "O -5.77 7.90 9.77", "C -6.19 8.84 11.90", "C -6.25 7.57 12.53", "F -6.29 6.43 11.82", "C -6.29 7.44 13.91", "F -6.34 6.22 14.47", "C -6.28 8.57 14.73", "F -6.32 8.45 16.06", "C -6.22 9.84 14.14", "F -6.17 10.94 14.92", "C -6.17 9.96 12.75", "F -6.06 11.21 12.25"]}, "run_times": ["rev-vdW-DF2 relaxation of a molecule in VASP, with the learned potential PET-MAD-S choosing the steps, 2 runs (15 atoms): 304 to 451 s each on 32 vCPUs (AMD EPYC).", "single points of a molecule in VASP, in rev-vdW-DF2, optB88-vdW, BEEF-vdW (15 atoms): 378 s on 32 vCPUs (AMD EPYC).", "single points of a molecule in VASP, in r²SCAN+rVV10 (15 atoms): 400 s on 32 vCPUs (AMD EPYC).", "rev-vdW-DF2 relaxation of a molecule in VASP, with the learned potential PET-MAD-S choosing the steps (2 atoms): 160 s on 8 vCPUs (AMD EPYC).", "single points of a molecule in VASP, in rev-vdW-DF2, optB88-vdW, BEEF-vdW (2 atoms): 206 s on 8 vCPUs (AMD EPYC).", "single points of a molecule in VASP, in r²SCAN+rVV10 (2 atoms): 183 s on 8 vCPUs (AMD EPYC).", "search over packings with the learned potential PET-MAD-S and D3, 15 runs (48 to 68 atoms): 220 to 587 s each on 32 vCPUs (AMD EPYC, Intel Xeon).", "rev-vdW-DF2 relaxation in VASP, with the learned potential PET-MAD-S choosing the steps, 9 runs (56 to 68 atoms): 1,129 to 4,800 s each on 32 vCPUs (AMD EPYC).", "rev-vdW-DF2 relaxation in VASP, with the learned potential PET-MAD-S choosing the steps, 15 runs (20 to 40 atoms): 940 to 2,681 s each on 16 vCPUs (AMD EPYC, Intel Xeon).", "single points in VASP, in rev-vdW-DF2, optB88-vdW, BEEF-vdW, 7 runs (56 to 68 atoms): 2,586 to 4,151 s each on 32 vCPUs (AMD EPYC, Intel Xeon).", "single points in VASP, in rev-vdW-DF2, optB88-vdW, BEEF-vdW, 7 runs (28 to 40 atoms): 2,430 to 4,118 s each on 16 vCPUs (AMD EPYC, Intel Xeon).", "single points in VASP, in r²SCAN+rVV10, 6 runs (28 to 68 atoms): 5,069 to 9,413 s each on 32 vCPUs (AMD EPYC, Intel Xeon).", "single points in VASP, in rev-vdW-DF2, with spin, 3 runs (56 to 68 atoms): 947 to 1,031 s each on 32 vCPUs (AMD EPYC, Intel Xeon).", "search over packings with the learned potential PET-MAD-S and D3, 7 runs (30 to 34 atoms): 133 to 274 s each on 16 vCPUs (AMD EPYC, Intel Xeon)."]}